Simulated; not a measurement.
{"material": "P4₂/n Zr₃Ge(110) on P6₃/mmc WS₂(0001)", "family": "metals on semiconductors and insulators", "design": {"substrate": "WS2", "film": "Zr3Ge", "fit": 1}, "method": "One abrupt interface between two stoichiometric slabs in vacuum, at 0 K, with the film strained to the substrate. Indices are on the axes of each space group's standard setting. Each crystal was relaxed beforehand in r²SCAN+rVV10 in VASP. The learned potential PET-MAD ranked its faces and endings, and with D3 chose the arrangement, and but for magnetic metals and some other magnets set the film's thinning and inner displacements and each slab's far face, which DFT holds as they are. r²SCAN+rVV10 in our DFT code (PAW, 480 eV, dipole correction) relaxed up to 6 Å on each side of the interface, and the same atoms of each slab alone, for up to three pairs of endings. The values are those of the pair with the highest work of separation less the cost of its two cuts, which is the potential's less what the bare slabs gain in DFT. Band edges are those of the unstrained bulk crystals in HSE06, plus any spin–orbit shift from r²SCAN in VASP, lined up by the atoms' potentials in each slab's middle, and followed to the interface along any field there.", "check_against_measurements": {"summary": "The barriers were compared with published measurements on 249 pairs, whatever face was measured and with a pair's two barriers related by its measured gap, and were 0.45 eV off for electrons and 0.53 for holes (root mean square), with the largest misses on wide gaps. Their differences between two substrates under one metal beat predicting none, though for electrons only narrowly without the gaps of over 5 eV, but those between two metals on one substrate didn't: they were 0.44 eV off against 0.38, though 70% of those measured at 0.2 eV or more had the right sign. The works were compared with those of 62 pairs, mostly from liquid drops on ceramics or glass and then raised by 28% (the median by which the solid metals' calculated surface energies exceed their liquids' measured surface tensions), and were 0.76 J/m² too high on average, most of all on nitrides, SiC and diamond, and their differences were worse than predicting none (1.04 against 0.54 J/m²). The dipole is unchecked. Where two metals' barriers were calculated to differ by 0.65 eV or more, the measured difference was typically a third of that, so a ranking of metals is the calculation's, and may not hold in real contacts. The 25 electron barriers that were calculated at 0.6 eV or less, with 1.5 eV or more for holes, were 0.5 eV too low on average. About a fifth of the library was added after this comparison: most of its magnets, ordered alloys and semimetals, every crystal of over 24 atoms, and those with Pr, Nd or a noble gas. Eleven electron barriers with those metals, seven of them Cr's, were then 0.77 eV off, or 0.43 without Cr on BN, which was 2.2 eV too low. Three more were stopped unfinished.", "properties": {"electron barrier": {"bar": "missed, with an error in a change of substrate of 0.63 eV, against a bar of 0.40 and 1.31 for predicting no change", "least_change_taken_as_resolved": "0.65 eV"}, "hole barrier": {"bar": "missed, with an error in a change of substrate of 0.80 eV, against a bar of 0.40 and 1.71 for predicting no change", "least_change_taken_as_resolved": "0.8 eV"}}, "failed": {"a barrier's change between two metals on one substrate": "an error of 0.44 eV, against a bar of 0.40 and 0.38 for predicting no change", "work of separation": "an error in a change of 1.04 J/m², against a bar of 0.45 and 0.54 for predicting no change"}}, "known_limit": "Against measurements of liquid metals on crystals with a gap, this method's works of separation did worse than predicting no change. They are those of ideal, clean faces, and can be many times the measured ones, above all on diamond, SiC and nitrides.", "warnings": ["Only those faces of Zr₃Ge that have small cells were tried, so it may have one of lower energy.", "Nothing tests how far the two crystals would react in time, or whether this interface could be grown. Other faces, endings or oxygen contents can give very different values."], "substrate": {"formula": "WS2", "space_group": "P6_3/mmc", "lattice_lengths_A": [3.167, 3.167, 12.419], "face": "(0001)", "cells_in_the_ending": 1, "outer_planes_before_relaxing": "S, W at 1.6 Å", "on_the_relaxed_bare_face": "each element's outermost atom lies at a depth of 0.0 Å for S and 1.6 Å for W", "hse06_gap_eV": 1.5, "r2scan_rvv10_gap_without_spin_orbit_coupling_eV": 1.11, "spin_orbit_coupling_included": true, "bare_ionisation_energy_eV": 5.46, "bare_electron_affinity_eV": 3.95}, "film": {"formula": "Zr3Ge", "space_group": "P4_2/n", "lattice_lengths_A": [11.079, 11.079, 5.46], "face": "(110)", "cells_in_the_ending": 1, "outer_planes_before_relaxing": "Zr₄, Zr₄ at 0.5 Å, Zr₂ at 1.8 Å, Ge₂ at 2.3 Å", "on_the_relaxed_bare_face": "each element's outermost atom lies at a depth of 0.0 Å for Zr and 2.3 Å for Ge", "note": "The lattice lengths are the unstrained crystal's, and the bare levels the strained film's.", "bare_work_function_eV": 3.77}, "fit": "1 cell of Zr₃Ge(110) on 10 of WS₂(0001), with [001] along [1-100], in 86.9 Å² and 184 atoms; the film is strained by +1.1% and +0.5% in the plane and −0.5% along its normal", "values": {"electron_barrier_eV": 0.57, "hole_barrier_eV": 0.93, "work_of_separation_J_per_m2": 2.14, "shortest_distance_across_A": 2.47, "interface_dipole_eV": -0.75}, "standard_errors": {}, "definitions": {"electron_barrier_eV": "The substrate's conduction edge less the Fermi level.", "hole_barrier_eV": "The Fermi level less the substrate's valence edge.", "work_of_separation_J_per_m2": "The energy to part the interface into two relaxed slabs, with the film still strained.", "shortest_distance_across_A": "The shortest distance between an atom of the substrate and one of the film.", "interface_dipole_eV": "How far joining raises the film's levels against the substrate's, from where a common vacuum level puts them."}, "search": ["the learned potential PET-MAD, with D3's dispersion, relaxed 48 placings of 3 pairs of endings, and has a work of separation of 2.69 J/m² for this one", "WS₂ ends, before relaxing and in one cell of its face, in S, W at 1.6 Å", "Zr₃Ge ends, before relaxing and in one cell of its face, in Zr₄, Zr₄ at 0.5 Å, Zr₂ at 1.8 Å, Ge₂ at 2.3 Å"], "other_endings": ["in the same DFT with Zr₃Ge ending in Zr₄, Zr₂Ge₂ at 0.5 Å, Ge₂ at 1.1 Å, Zr₂ at 1.6 Å, which ranks 0.93 J/m² behind: electron barrier 0.48 eV, hole barrier 1.02 eV, dipole −0.96 eV and work of separation 1.10 J/m², with a bare work function of 3.48 eV for Zr₃Ge and Zr–S nearest across (its joined cell's furthest atom, of Ge, moved 0.22 Å)", "in the same DFT with Zr₃Ge ending in Zr₂, Ge₂ at 0.5 Å, Zr₂Ge₂ at 1.2 Å, Zr₄ at 1.6 Å, which ranks 1.30 J/m² behind: electron barrier 0.47 eV, hole barrier 1.03 eV, dipole −0.77 eV and work of separation 0.84 J/m², with a bare work function of 3.66 eV for Zr₃Ge and Zr–S nearest across (its joined cell's furthest atom, of Ge, moved 0.30 Å)"], "bonding": "shortest distance across 2.47 Å (Zr–S, the film's atom first); contacts within 1.17 times their covalent radii and 0.7 Å of both atoms' shortest: Zr–S 27.6 per nm² at 2.47–2.66 Å", "structure": {"cell_A": [[0.0, 5.486, 0.0], [-15.837, 0.0, 0.0], [0.0, 0.0, 50.4]], "symbols": "S W S S W S S W S S W S S W S S W S S W S S W S S W S S W S S W S S W S S W S S W S S W S S W S S W S S W S S W S S W S S W S S W S S W S S W S S W S S W S S W S S W S S W S S W S S W S S W S S W S S W S S W S S W S S W S S W S S W S S W S Zr Zr Ge Ge Zr Zr Ge Ge Zr Zr Zr Zr Zr Zr Zr Zr Ge Ge Zr Zr Ge Ge Zr Zr Zr Zr Zr Zr Zr Zr Zr Zr Zr Zr Ge Ge Zr Zr Ge Ge Zr Zr Zr Zr Zr Zr Zr Zr Ge Ge Zr Zr Ge Ge Zr Zr Zr Zr Zr Zr Zr Zr Zr Zr", "substrate_atoms": 120, "positions_from_the_learned_potential_A": [[-11.08, 0.91, 6.55], [-12.67, 1.83, 8.11], [-11.09, 0.91, 9.67], [-12.67, 1.83, 12.73], [-11.09, 0.91, 14.29], [-12.67, 1.83, 15.85], [-11.09, 0.91, 18.94], [-12.67, 1.83, 20.5], [-11.09, 0.91, 22.06], [-12.67, 1.83, 25.06], [-11.11, 0.89, 26.62], [-12.62, 1.81, 28.28], [-12.67, 3.66, 6.55], [-14.25, 4.57, 8.11], [-12.67, 3.66, 9.67], [-14.25, 4.57, 12.73], [-12.67, 3.66, 14.29], [-14.25, 4.57, 15.85], [-12.67, 3.66, 18.94], [-14.25, 4.57, 20.5], [-12.67, 3.66, 22.06], [-14.25, 4.58, 25.1], [-12.65, 3.64, 26.64], [-14.19, 4.6, 28.26], [-7.92, 0.91, 6.55], [-9.5, 1.83, 8.11], [-7.92, 0.91, 9.67], [-9.5, 1.83, 12.73], [-7.92, 0.91, 14.29], [-9.5, 1.83, 15.85], [-7.92, 0.91, 18.94], [-9.5, 1.83, 20.5], [-7.92, 0.91, 22.06], [-9.5, 1.8, 25.08], [-7.92, 0.9, 26.64], [-9.57, 1.75, 28.22], [-9.5, 3.66, 6.55], [-11.09, 4.57, 8.11], [-9.5, 3.66, 9.67], [-11.09, 4.57, 12.73], [-9.5, 3.66, 14.29], [-11.09, 4.57, 15.85], [-9.5, 3.66, 18.94], [-11.09, 4.57, 20.5], [-9.5, 3.66, 22.06], [-11.09, 4.55, 25.07], [-9.53, 3.62, 26.64], [-11.1, 4.6, 28.28], [-4.75, 0.91, 6.55], [-6.34, 1.83, 8.11], [-4.75, 0.91, 9.67], [-6.33, 1.83, 12.73], [-4.75, 0.91, 14.29], [-6.33, 1.83, 15.85], [-4.75, 0.91, 18.94], [-6.33, 1.83, 20.5], [-4.75, 0.91, 22.06], [-6.33, 1.83, 25.11], [-4.75, 0.9, 26.66], [-6.3, 1.85, 28.27], [-6.33, 3.66, 6.55], [-7.92, 4.57, 8.11], [-6.33, 3.66, 9.67], [-7.92, 4.57, 12.73], [-6.33, 3.66, 14.29], [-7.92, 4.57, 15.85], [-6.33, 3.66, 18.94], [-7.92, 4.57, 20.5], [-6.33, 3.66, 22.06], [-7.92, 4.55, 25.1], [-6.3, 3.67, 26.65], [-7.93, 4.51, 28.23], [-1.58, 0.91, 6.55], [-3.17, 1.83, 8.11], [-1.58, 0.91, 9.67], [-3.17, 1.83, 12.73], [-1.58, 0.91, 14.29], [-3.17, 1.83, 15.85], [-1.58, 0.91, 18.94], [-3.17, 1.83, 20.5], [-1.58, 0.91, 22.06], [-3.18, 1.86, 25.1], [-1.6, 0.93, 26.66], [-3.19, 1.92, 28.25], [-3.17, 3.66, 6.55], [-4.75, 4.57, 8.11], [-3.17, 3.66, 9.67], [-4.75, 4.57, 12.73], [-3.17, 3.66, 14.29], [-4.75, 4.57, 15.85], [-3.17, 3.66, 18.94], [-4.75, 4.57, 20.5], [-3.17, 3.66, 22.06], [-4.76, 4.59, 25.08], [-3.19, 3.71, 26.64], [-4.71, 4.58, 28.32], [-14.25, 0.91, 6.55], [-0.0, 1.83, 8.11], [-14.25, 0.91, 9.67], [-0.0, 1.83, 12.73], [-14.25, 0.91, 14.29], [-0.0, 1.83, 15.85], [-14.25, 0.91, 18.94], [-0.0, 1.83, 20.5], [-14.25, 0.91, 22.06], [-0.0, 1.86, 25.12], [-14.22, 0.94, 26.64], [-15.82, 1.84, 28.25], [-15.84, 3.66, 6.55], [-1.58, 4.57, 8.11], [-15.84, 3.66, 9.67], [-1.58, 4.57, 12.73], [-0.0, 3.66, 14.29], [-1.58, 4.57, 15.85], [-0.0, 3.66, 18.94], [-1.58, 4.57, 20.5], [-0.0, 3.66, 22.06], [-1.58, 4.6, 25.09], [-0.01, 3.7, 26.66], [-1.66, 4.6, 28.28], [-11.38, 0.84, 43.84], [-3.46, 3.77, 43.85], [-13.75, 4.99, 43.59], [-5.83, 5.11, 43.6], [-14.17, 2.28, 43.02], [-6.25, 2.33, 43.03], [-9.07, 2.22, 43.03], [-1.15, 2.4, 43.03], [-8.43, 5.01, 42.62], [-0.51, 5.09, 42.62], [-11.37, 3.67, 42.44], [-3.46, 0.94, 42.45], [-10.82, 1.0, 40.87], [-2.9, 3.63, 40.88], [-13.74, 5.24, 40.79], [-5.82, 4.87, 40.79], [-13.12, 2.54, 40.43], [-5.2, 2.08, 40.43], [-8.0, 2.46, 40.42], [-0.09, 2.17, 40.42], [-8.43, 5.25, 39.8], [-0.52, 4.86, 39.8], [-10.91, 3.87, 39.25], [-2.99, 0.76, 39.25], [-14.25, 3.72, 38.08], [-6.33, 0.9, 38.08], [-12.59, 1.12, 37.98], [-4.68, 3.5, 37.99], [-1.7, 3.51, 37.61], [-9.61, 1.11, 37.61], [-0.05, 0.91, 37.52], [-7.97, 3.72, 37.52], [-3.38, 0.75, 36.32], [-11.29, 3.84, 36.33], [-5.84, 4.85, 35.81], [-13.76, 5.25, 35.82], [-6.28, 2.17, 35.21], [-14.18, 2.47, 35.21], [-1.18, 2.1, 35.17], [-9.1, 2.5, 35.17], [-0.54, 4.89, 34.8], [-8.44, 5.19, 34.79], [-3.46, 3.63, 34.72], [-11.38, 0.97, 34.72], [-2.91, 0.99, 33.03], [-10.84, 3.61, 33.04], [-5.8, 5.18, 32.98], [-13.72, 4.91, 32.99], [-5.2, 2.5, 32.57], [-13.13, 2.11, 32.57], [-0.1, 2.44, 32.64], [-8.02, 2.16, 32.63], [-0.51, 5.23, 32.1], [-8.44, 4.86, 32.1], [-3.0, 3.84, 31.44], [-10.92, 0.75, 31.46], [-6.31, 3.68, 30.16], [-14.24, 0.93, 30.16], [-4.7, 0.99, 30.2], [-12.63, 3.59, 30.19], [-9.56, 3.53, 30.03], [-1.63, 1.06, 30.04], [-7.92, 0.85, 29.92], [-15.82, 3.74, 29.93]], "relaxed_positions_A": [[-11.08, 0.91, 6.55], [-12.67, 1.83, 8.11], [-11.09, 0.91, 9.67], [-12.67, 1.83, 12.73], [-11.09, 0.91, 14.29], [-12.67, 1.83, 15.85], [-11.09, 0.91, 18.94], [-12.67, 1.83, 20.5], [-11.09, 0.91, 22.06], [-12.68, 1.83, 25.07], [-11.12, 0.9, 26.63], [-12.63, 1.8, 28.31], [-12.67, 3.66, 6.55], [-14.25, 4.57, 8.11], [-12.67, 3.66, 9.67], [-14.25, 4.57, 12.73], [-12.67, 3.66, 14.29], [-14.25, 4.57, 15.85], [-12.67, 3.66, 18.94], [-14.25, 4.57, 20.5], [-12.67, 3.66, 22.06], [-14.24, 4.59, 25.14], [-12.66, 3.61, 26.66], [-14.18, 4.59, 28.33], [-7.92, 0.91, 6.55], [-9.5, 1.83, 8.11], [-7.92, 0.91, 9.67], [-9.5, 1.83, 12.73], [-7.92, 0.91, 14.29], [-9.5, 1.83, 15.85], [-7.92, 0.91, 18.94], [-9.5, 1.83, 20.5], [-7.92, 0.91, 22.06], [-9.48, 1.8, 25.11], [-7.91, 0.91, 26.68], [-9.59, 1.74, 28.27], [-9.5, 3.66, 6.55], [-11.09, 4.57, 8.11], [-9.5, 3.66, 9.67], [-11.09, 4.57, 12.73], [-9.5, 3.66, 14.29], [-11.09, 4.57, 15.85], [-9.5, 3.66, 18.94], [-11.09, 4.57, 20.5], [-9.5, 3.66, 22.06], [-11.08, 4.54, 25.11], [-9.51, 3.61, 26.67], [-11.1, 4.6, 28.33], [-4.75, 0.91, 6.55], [-6.34, 1.83, 8.11], [-4.75, 0.91, 9.67], [-6.33, 1.83, 12.73], [-4.75, 0.91, 14.29], [-6.33, 1.83, 15.85], [-4.75, 0.91, 18.94], [-6.33, 1.83, 20.5], [-4.75, 0.91, 22.06], [-6.32, 1.85, 25.16], [-4.76, 0.86, 26.69], [-6.29, 1.85, 28.35], [-6.33, 3.66, 6.55], [-7.92, 4.57, 8.11], [-6.33, 3.66, 9.67], [-7.92, 4.57, 12.73], [-6.33, 3.66, 14.29], [-7.92, 4.57, 15.85], [-6.33, 3.66, 18.94], [-7.92, 4.57, 20.5], [-6.33, 3.66, 22.06], [-7.92, 4.56, 25.15], [-6.29, 3.71, 26.68], [-7.92, 4.5, 28.33], [-1.58, 0.91, 6.55], [-3.17, 1.83, 8.11], [-1.58, 0.91, 9.67], [-3.17, 1.83, 12.73], [-1.58, 0.91, 14.29], [-3.17, 1.83, 15.85], [-1.58, 0.91, 18.94], [-3.17, 1.83, 20.5], [-1.58, 0.91, 22.06], [-3.18, 1.86, 25.15], [-1.58, 0.91, 26.69], [-3.2, 1.92, 28.29], [-3.17, 3.66, 6.55], [-4.75, 4.57, 8.11], [-3.17, 3.66, 9.67], [-4.75, 4.57, 12.73], [-3.17, 3.66, 14.29], [-4.75, 4.57, 15.85], [-3.17, 3.66, 18.94], [-4.75, 4.57, 20.5], [-3.17, 3.66, 22.06], [-4.77, 4.6, 25.08], [-3.19, 3.75, 26.67], [-4.7, 4.56, 28.39], [-14.25, 0.91, 6.55], [-0.0, 1.83, 8.11], [-14.25, 0.91, 9.67], [0.0, 1.83, 12.73], [-14.25, 0.91, 14.29], [0.0, 1.83, 15.85], [-14.25, 0.91, 18.94], [0.0, 1.83, 20.5], [-14.25, 0.91, 22.06], [-0.02, 1.87, 25.15], [-14.24, 0.95, 26.66], [-15.82, 1.83, 28.32], [-15.84, 3.66, 6.55], [-1.58, 4.57, 8.11], [-15.84, 3.66, 9.67], [-1.58, 4.57, 12.73], [0.0, 3.66, 14.29], [-1.58, 4.57, 15.85], [0.0, 3.66, 18.94], [-1.58, 4.57, 20.5], [0.0, 3.66, 22.06], [-1.57, 4.61, 25.11], [-0.01, 3.71, 26.68], [-1.67, 4.59, 28.34], [-11.39, 0.83, 43.9], [-3.47, 3.75, 43.91], [-13.75, 4.97, 43.65], [-5.83, 5.09, 43.66], [-14.18, 2.27, 43.08], [-6.25, 2.31, 43.09], [-9.07, 2.2, 43.09], [-1.16, 2.38, 43.09], [-8.43, 4.99, 42.68], [-0.52, 5.08, 42.68], [-11.38, 3.65, 42.51], [-3.46, 0.93, 42.51], [-10.83, 0.98, 40.94], [-2.91, 3.61, 40.94], [-13.75, 5.23, 40.85], [-5.83, 4.85, 40.85], [-13.13, 2.52, 40.49], [-5.2, 2.06, 40.49], [-8.01, 2.44, 40.48], [-0.1, 2.15, 40.48], [-8.44, 5.23, 39.87], [-0.52, 4.84, 39.86], [-10.92, 3.85, 39.31], [-3.0, 0.74, 39.31], [-14.25, 3.7, 38.14], [-6.33, 0.88, 38.14], [-12.6, 1.1, 38.05], [-4.69, 3.48, 38.05], [-1.71, 3.49, 37.67], [-9.62, 1.09, 37.67], [-0.05, 0.89, 37.58], [-7.97, 3.71, 37.59], [-3.38, 0.73, 36.38], [-11.29, 3.82, 36.39], [-5.84, 4.83, 35.88], [-13.77, 5.23, 35.88], [-6.28, 2.15, 35.27], [-14.18, 2.45, 35.27], [-1.18, 2.09, 35.23], [-9.11, 2.48, 35.23], [-0.54, 4.87, 34.86], [-8.45, 5.17, 34.85], [-3.47, 3.61, 34.78], [-11.39, 0.95, 34.78], [-2.92, 0.97, 33.12], [-10.83, 3.62, 33.12], [-5.8, 5.18, 33.05], [-13.72, 4.9, 33.04], [-5.21, 2.49, 32.63], [-13.12, 2.1, 32.63], [-0.09, 2.41, 32.69], [-8.03, 2.14, 32.69], [-0.51, 5.2, 32.15], [-8.42, 4.84, 32.14], [-3.0, 3.8, 31.5], [-10.91, 0.74, 31.52], [-6.35, 3.68, 30.23], [-14.24, 0.93, 30.22], [-4.7, 0.98, 30.25], [-12.64, 3.62, 30.24], [-9.57, 3.52, 30.06], [-1.64, 1.05, 30.08], [-7.91, 0.87, 29.97], [-15.8, 3.72, 29.97]], "largest_force_eV_per_A": 0.056}, "run_times": ["structure search with the learned potential PET-MAD and D3 (184 atoms): 328 s on 16 vCPUs (AMD EPYC).", "r²SCAN+rVV10 potentials and edges of a bulk crystal in our DFT code (6 atoms): 7 s on 16 vCPUs (AMD EPYC).", "HSE06 band edges of a bulk crystal in our DFT code (6 atoms): 10 s on 16 vCPUs (AMD EPYC).", "r²SCAN+rVV10 relaxation of a slab in our DFT code, 7 runs (64 to 184 atoms): 75 to 4,119 s each on 16 vCPUs (Intel Xeon).", "r²SCAN+rVV10 single point of a slab in our DFT code, 3 runs (184 atoms): 195 to 268 s each on 60 vCPUs (Intel Xeon).", "r²SCAN+rVV10 single point of a slab in our DFT code, 4 runs (64 to 120 atoms): 63 to 145 s each on 16 vCPUs (Intel Xeon)."]}